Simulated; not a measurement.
{"formula": "Ba2LaNbO6", "space_group": "I4/m", "property": "effective masses", "method": {"name": "r²SCAN without spin–orbit coupling or phonons, as the bare bands' conductivity masses, averaged over each edge's carriers at 300 K", "program": "The DFT code and BoltzTraP2 26.3.1", "known_error": "In our tests against HSE06 with spin–orbit coupling, r²SCAN's mean masses were 8% off for the electrons of 12 semiconductors and 13% off for the holes of nine, which were mostly too light."}, "notes": ["A carrier's mass is the harmonic mean over directions.", "The distance to the next band is the least at one k-point, among the states within 0.1 eV of the edge.", "Coordinates of k are in the reciprocal axes of the conventional cell.", "The remaining notes are on the crystal's structure and ground state.", "In a wide-gap oxide of Ti, V, Nb, Ta, Mo or W, the gap in r²SCAN is typically 0 to 15% below the measured edge of absorption, by our tests."], "structure": {"cell": {"a": 6.075, "c": 8.765}, "sites": [["Ba", "4d", 0, 0.5, 0.25], ["La", "2a", 0, 0, 0], ["Nb", "2b", 0, 0, 0.5], ["O", "4e", 0, 0, 0.271], ["O", "8h", 0.2201, 0.326, 0]], "relaxed_in": "r²SCAN", "starting_structure": "a guess, made by putting other elements into another crystal's structure, and relaxing or resizing it with learned potentials"}, "values": {"electron_mass_mₑ": 0.86, "electron_masses_by_direction_mₑ": {"in the ab plane": 1.2, "along c": 0.56}, "electron_density_of_states_mass_mₑ": 2.0, "effective_density_of_conduction_states_at_300_K_per_cm3": 7.1e+19, "conduction_bottom_at": "zone-boundary point k = (0.5, 0.5, 0)", "distance_to_the_next_conduction_band_eV": 0.48, "hole_mass_mₑ": 2.5, "hole_masses_by_direction_mₑ": {"in the ab plane": 2.0, "along c": 4.9}, "hole_density_of_states_mass_mₑ": 6.0, "effective_density_of_valence_states_at_300_K_per_cm3": 3.7e+20, "valence_top_at": "near k = (0.23, 0.07, 1)", "distance_to_the_next_valence_band_eV": 0.05}, "ground_state": {"method": "r²SCAN", "program": "dft", "energy_above_hull_meV_per_atom": 0, "magnetic_order": "none"}, "run_times": {"this_property": ["r²SCAN single point with band energies, 2 runs (10 atoms, 4×4×4 k-mesh): 6 s (bands at 14 k-points) and 11 s (bands at 48 k-points) on 4 vCPUs (AMD EPYC).", "r²SCAN single point with band energies, 4 runs (10 atoms, 4×4×4 k-mesh): from 9 s to 12 s (both of those: bands at 320 k-points) on 16 vCPUs (AMD EPYC), summing to 43 s.", "BoltzTraP2, band interpolation and Boltzmann transport (10 atoms, 9 bands, 554 irreducible k-points): 29 s on 4 vCPUs (Intel Xeon).", "Together these used 15 vCPU-minutes."]}}